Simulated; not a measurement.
{"step": "Al(Me-amd)(CH3)2* → Al(Me-amd)(CH3)* + CH3*", "abbreviations": {"Me-amd": "N,N'-dimethylacetamidinate, C4H9N2"}, "face": "CoAl(110)", "method": "r²SCAN+rVV10 single points in two plane-wave PAW programs, our DFT code and VASP 6.6.1 (at 600 eV, mostly on its GW or hard potentials, with real-space projectors and from a rough start in RPBE), on a saddle and the minima on its two sides, as rev-vdW-DF2 made them from a learned potential's path. They share the slab of 64 atoms, the k-mesh and the smearing. Both values are without spin, so that they can be compared. rev-vdW-DF2 found no moment at the saddle, though r²SCAN may have a lower, magnetic state. The minima needn't be the lowest states of the reactants and products, and a star marks what is adsorbed. This tests the programs, and says nothing of the functional's own error.", "bonded": {"before": "Al to 2 Al and 2 Co; C to 2 Co; H to 1 Co; N to 1 Co", "top": "Al to 2 Al and 2 Co; C to 1 Al and 1 Co; N to 1 Co", "after": "Al to 2 Al and 2 Co; C to 1 Al and 2 Co; N to 1 Co"}, "top_above_the_minimum_before_it_eV": {"our DFT code": 0.388, "VASP": 0.386, "difference": "0.002 eV, 0.5% of their mean size"}, "top_above_the_minimum_after_it_eV": {"our DFT code": 0.65, "VASP": 0.654, "difference": "0.004 eV, 0.6% of their mean size"}, "run_times": ["r²SCAN+rVV10 single point on a slab in our DFT code, with a search for lower electronic states, 3 runs (88 atoms): 88 to 227 s each on 16 vCPUs (AMD EPYC, Intel Xeon)."]}